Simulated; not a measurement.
{"reaction": "B(CH3)3 + HBr → BBr(CH3)2 + CH4", "what": "Protolysis in the gas: the Br of HBr takes the place of CH3 on B, and that leaves with its H.", "about": "One reaction of two uncharged molecules in the gas. The first is a precursor for atomic layer or chemical vapour deposition, a fragment of one or the product of its earlier exchanges, and the other a co-reactant, etchant, by-product or radical that it may meet. Such reactions run where doses overlap, and are only analogues of those on a surface. The reaction was listed by rule, so the same pair may react faster in another way, and its molecules may never have been made. Each is taken as a monomer, though some, such as BH3 and many of Al's, dimerise. Formulas show which atoms are joined, and no multiple bonds.", "method": {"program": "PySCF 2.15.1, in Gaussian basis sets with density fitting. Elements beyond Kr have scalar-relativistic core potentials, and lighter ones no relativity.", "search": "The learned potential OrbMol-v2 searched each molecule's shapes, conformers and spins. It sought the path from random guesses with the bonds half made, and by drawing the free molecules together, and followed each saddle down on both sides. Isomers of one complex are taken to interconvert freely.", "structures": "The lowest few forms of each molecule and the lowest path's saddles were relaxed in ωB97X-D3(BJ), in def2-TZVP with def2-SVP on C and H. So were that path's intermediates, and the reactants' complex and the deepest one where the potential binds them by over 34 kJ/mol, in one whole spin. That functional also gave the harmonic vibrations (by finite differences), the dipoles, the Mayer bond orders and the Hirshfeld charges, whose free atoms are spherical, spin-restricted Hartree–Fock ones.", "energies": "Single points on those structures in def2-TZVPD, with no counterpoise correction. ωB97M-V is the main method, and each molecule has the spin that is lowest in it. Open shells are unrestricted, and so is a singlet saddle, pair's complex or molecule with a partly filled d shell, where ωB97X-D3(BJ) finds that lower. Those states were tested for stability only in that functional, from which the others start. The d⁰ molecules of Cr, Ru and Os were tested too, unless a doubt says otherwise, but are taken as open shells only where all four functionals prefer that by 8 kJ/mol or more, since exact exchange favours it. Other singlet molecules are restricted and untested. r²SCAN has no exact exchange, and usually puts barriers too low. Spin–orbit coupling is left out, but for the levels of free O, OH and halogen atoms, which are from separate first-order PBE0 runs in our DFT code.", "CCSD(T)": "On restricted Hartree–Fock orbitals with a frozen core, in def2-TZVPP, plus MP2's change on going to def2-QZVPP. It isn't extrapolated to a complete basis. Transition metals' outer s and p shells, and the d shells of Ga to Br and In to I, are correlated in these valence bases with no counterpoise correction, which overbinds their saddles and complexes (by up to 26 kJ/mol, or 39%, in a few tests in MP2).", "thermal_terms": "Ideal gases at 1 bar, of rigid rotors with unscaled harmonic vibrations, each in one conformer. The entropy of modes under about 100 cm⁻¹ is damped by Grimme's formula. All the methods share these terms.", "rates": "Transition-state theory from the free reactants over each saddle, with Eckart's tunnelling. That is in series with their meeting, as hard spheres 5 Å across, and with the products' parting, by detailed balance with such a meeting (or for a single product, with its falling apart at kT/h). They're forward rates, in the limit of high pressure, with any complex in a steady state. An error of 10 kJ/mol changes one eightfold at 300 °C. The shared entropies' error can be tenfold too, and isn't in the spread."}, "known_errors": ["Against measurements on small molecules, ωB97M-V missed three of our five marks. Its reaction enthalpies are off by 7 kJ/mol on average (8%) in 27 cases with no transition metal, which passed, and by 20 (24%) in 14 with one, which missed. Its 16 rates of abstraction are off threefold on average, which passed. Its 12 other rates are off twentyfold, and their changes between like cases by 106%, which missed. The worst are its only two of transition metals: Ti(NMe2)4 with NH3 is ten million times too slow, for no known reason, and Fe(CO)4 with H2, which changes spin, 20,000 times too fast. Its 20 activation energies are off by 7 kJ/mol (42%), which missed. In that order CCSD(T), which lacks that Ti case, is off by 6%, 16%, elevenfold, eightfold and 21%. Four more cases have no calculated rate. Nearly all the rates are of silanes and germanes, and none is of Mo, W, Ru, Rh or Ir, nor of an exchange between centres, a silylation, an addition to an oxo or a transfer of O.", "In 47 random cases with a rate, most of them small, a separate search from other random starts gave one over ten times higher in 1 (2%), by 300,000 times, and over ten times lower in 2.", "DFT refines only the potential's lowest saddle for a stage, unless that fails. "], "molecules": {"B(CH3)3": {"spin": "singlet", "reacting_bonds": ["B–C 1.58 Å, order 1.19"], "charges_e": ["B +0.20"], "dipole_D": 0.02, "symmetry_number": 6}, "HBr": {"spin": "singlet", "reacting_bonds": ["H–Br 1.42 Å, order 0.99"], "dipole_D": 0.95, "symmetry_number": 1}, "BBr(CH3)2": {"spin": "singlet", "reacting_bonds": ["B–Br 1.94 Å, order 1.27"], "charges_e": ["B +0.18"], "dipole_D": 1.92, "symmetry_number": 2}, "CH4": {"spin": "singlet", "reacting_bonds": ["H–C 1.10 Å, order 1.00"], "dipole_D": 0.0, "symmetry_number": 12}}, "reaction_enthalpy_at_298_K_kJ_mol": {"ωB97M-V": -86.7, "PW6B95-D3(BJ)": -91.8, "PBE0-D3(BJ)": -88.9, "r²SCAN-D4": -91.5, "CCSD(T)": -90.4, "range": "5.1 kJ/mol, 6% of their mean size", "signs": "agree"}, "of_which_zero_point_kJ_mol": 8.9, "reaction_entropy_at_298_K_J_mol_K": 1.0, "ωB97M-V_reaction_free_energy_at_1_bar_kJ_mol": {"100 °C": -87.3, "200 °C": -87.8, "300 °C": -88.1, "400 °C": -88.4}, "paths": [{"whole_spin": "singlet", "tries": 128, "path": "The lowest found. A lower one may exist.", "stages": [{"saddle_between": "the reactants' complex and the products' complex, by descents on the potential, whose saddle is like this one", "imaginary_mode_cm-1": "938i", "enthalpy_over_the_free_reactants_at_298_K_kJ_mol": {"ωB97M-V": 69.9, "PW6B95-D3(BJ)": 62.6, "PBE0-D3(BJ)": 48.8, "r²SCAN-D4": 46.5, "CCSD(T)": 68.6, "range": "23.4 kJ/mol, 39% of their mean size", "signs": "agree"}, "of_which_zero_point_kJ_mol": 7.7, "entropy_at_298_K_J_mol_K": -156.3, "parting": ["B–C 1.72 Å, order 0.82", "H–Br 1.68 Å, order 0.48"], "forming": ["B–Br 2.42 Å, order 0.52", "H–C 1.43 Å, order 0.33"], "other_bonds_between_the_two": ["B–H 1.48 Å, order 0.18"], "charge_on_the_first_reactants_atoms_e": 0.05, "structure_Å": "C 0.00 0.00 0.00; H 0.85 -0.39 0.59; H -0.68 -0.84 -0.21; H -0.54 0.71 0.65; B 0.56 0.71 -1.29; C 1.40 2.04 -1.28; H 2.38 1.83 -0.82; H 0.92 2.81 -0.68; H 1.59 2.45 -2.28; C 1.11 -0.42 -2.48; H 1.47 -0.04 -3.44; H 0.56 -1.36 -2.61; H 1.99 -0.64 -1.86; Br -1.45 1.34 -2.49; H -0.09 0.35 -2.57"}]}], "rates": {"°C": [100, 200, 300, 400], "log10_rate_constant_cm3_per_molecule_and_s": {"ωB97M-V": [-24.0, -21.7, -20.2, -19.1], "PW6B95-D3(BJ)": [-23.0, -20.9, -19.5, -18.5], "PBE0-D3(BJ)": [-21.0, -19.4, -18.3, -17.4], "r²SCAN-D4": [-20.7, -19.1, -18.1, -17.3], "CCSD(T)": [-23.8, -21.6, -20.1, -19.0], "range": [3.3, 2.6, 2.1, 1.8]}, "ωB97M-V_log10_chance_per_collision": [-14.6, -12.4, -10.9, -9.8], "ωB97M-V_limited_at_300_°C_by": "a saddle", "ωB97M-V_tunnelling_factor_at_the_highest_saddle": [1.8, 1.4, 1.3, 1.2]}, "run_times": ["search over shapes, conformers and spins, with the learned potential OrbMol-v2, 4 runs (2 to 13 atoms): 9 to 24 s each on 4 vCPUs (AMD EPYC, Intel Xeon).", "ωB97X-D3(BJ) relaxations and vibrations, and single points in four functionals, in PySCF, 4 runs (2 to 13 atoms): 10 to 341 s each on 4 vCPUs (AMD EPYC, Intel Xeon).", "search for a reaction's path, with the learned potential OrbMol-v2, 2 runs (15 atoms): 260 to 343 s each on 16 vCPUs (AMD EPYC).", "ωB97X-D3(BJ) saddle search and vibrations, and single points in four functionals, in PySCF (15 atoms): 258 s on 8 vCPUs (AMD EPYC).", "CCSD(T) in a triple-zeta basis, and MP2 in that and a quadruple-zeta one, in PySCF (15 atoms): 1,047 s on 16 vCPUs (Intel Xeon).", "CCSD(T) in a triple-zeta basis, and MP2 in that and a quadruple-zeta one, in PySCF, 2 runs (10 to 13 atoms): 343 to 591 s each on 8 vCPUs (AMD EPYC).", "CCSD(T) in a triple-zeta basis, and MP2 in that and a quadruple-zeta one, in PySCF, 2 runs (2 to 5 atoms): 6 to 7 s each on 4 vCPUs (AMD EPYC)."]}